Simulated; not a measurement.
{"series": "Adsorption of light diatomic gases on a free monolayer of h-BN", "what_changes": "the molecule", "about": "These values are gathered from the members' own records, and the series may have further members that aren't given here. A pair of members is compared in the methods that have both. The methods disagree on it if two put it in opposite orders, each by more than any stated margin, and it's otherwise too close to tell if one is within that margin. Signs are counted likewise. A percentage is null where the mean size is within the margin. Agreement between methods doesn't show that they're right.", "quantities": [{"quantity": "adsorption energy, in eV", "methods_and_checks": ["Plane-wave PAW DFT, with one adsorbate in a periodic slab's cell. A learned potential proposed the poses, r²SCAN+rVV10 relaxed the best, and the other functionals took its lowest structure, which they relaxed again on metals and left as it was elsewhere, so another form may be lower in them. Each value is for the lowest structure found in which the adsorbate stays whole, counted from the clean slab and the free adsorbate, and is negative for binding. A member that reacted in every start, or in effect in its lowest structure, is missing. Reactions weren't searched for and no barrier was calculated, so a member with no remark on a lower product may be only metastable too. Members can also differ in their cell, as each one's coverage shows, and unlike surfaces in their slab's thickness and in how fully they're ended."], "members": [{"member": "H2", "note": "0.7 per nm²; no bond to the surface; its class is unchecked against measurements", "r²SCAN+rVV10": -0.04, "rev-vdW-DF2": -0.05, "RPBE-D3": -0.06, "HSE06-D3": -0.06, "ωB97M-V": -0.05}, {"member": "N2", "note": "0.7 per nm²; no bond to the surface; its class is unchecked against measurements", "r²SCAN+rVV10": -0.11, "rev-vdW-DF2": -0.1, "RPBE-D3": -0.11, "HSE06-D3": -0.11, "ωB97M-V": -0.12}, {"member": "CO", "note": "0.7 per nm²; no bond to the surface; its class is unchecked against measurements", "r²SCAN+rVV10": -0.12, "rev-vdW-DF2": -0.11, "RPBE-D3": -0.12, "HSE06-D3": -0.13, "ωB97M-V": -0.13}, {"member": "NO", "note": "0.7 per nm²; no bond to the surface; its class is unchecked against measurements", "r²SCAN+rVV10": -0.15, "rev-vdW-DF2": -0.14, "RPBE-D3": -0.13, "HSE06-D3": -0.11, "ωB97M-V": -0.13}, {"member": "O2", "note": "0.7 per nm²; no bond to the surface; its class is unchecked against measurements", "r²SCAN+rVV10": -0.12, "rev-vdW-DF2": -0.1, "RPBE-D3": -0.09, "HSE06-D3": -0.09, "ωB97M-V": -0.11}], "agreement": {"margin": 0.05, "all methods": {"on_each_member's_sign": {"agree": 4, "disagree": 0, "too_close_to_tell": 1}, "on_each_pair's_order": {"agree": 1, "disagree": 0, "too_close_to_tell": 9}}, "rev-vdW-DF2 against r²SCAN+rVV10": {"on_each_member's_sign": {"agree": 4, "disagree": 0, "too_close_to_tell": 1}, "on_each_pair's_order": {"agree": 2, "disagree": 0, "too_close_to_tell": 8}, "mean_difference": 0.008, "mean_absolute_difference_as_percent_of_the_mean_size": 11.1, "mean_absolute_difference_in_changes_between_members_as_percent_of_their_mean_size": null}, "RPBE-D3 against r²SCAN+rVV10": {"on_each_member's_sign": {"agree": 4, "disagree": 0, "too_close_to_tell": 1}, "on_each_pair's_order": {"agree": 2, "disagree": 0, "too_close_to_tell": 8}, "mean_difference": 0.006, "mean_absolute_difference_as_percent_of_the_mean_size": 13.0, "mean_absolute_difference_in_changes_between_members_as_percent_of_their_mean_size": null}, "HSE06-D3 against r²SCAN+rVV10": {"on_each_member's_sign": {"agree": 4, "disagree": 0, "too_close_to_tell": 1}, "on_each_pair's_order": {"agree": 1, "disagree": 0, "too_close_to_tell": 9}, "mean_difference": 0.008, "mean_absolute_difference_as_percent_of_the_mean_size": 18.5, "mean_absolute_difference_in_changes_between_members_as_percent_of_their_mean_size": null}, "ωB97M-V against r²SCAN+rVV10": {"on_each_member's_sign": {"agree": 4, "disagree": 0, "too_close_to_tell": 1}, "on_each_pair's_order": {"agree": 4, "disagree": 0, "too_close_to_tell": 6}, "mean_difference": 0.0, "mean_absolute_difference_as_percent_of_the_mean_size": 11.1, "mean_absolute_difference_in_changes_between_members_as_percent_of_their_mean_size": null}}}]}